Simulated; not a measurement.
{"material": "R-3m Bi(01-12) on Pmn2₁ Cu₃PSe₄(110)", "family": "metals on semiconductors and insulators", "design": {"substrate": "Cu3PSe4", "film": "Bi", "fit": 1}, "method": "One abrupt interface between two stoichiometric slabs in vacuum, at 0 K, with the film strained to the substrate. Each crystal was relaxed beforehand in r²SCAN+rVV10 in VASP. The learned potential PET-MAD ranked its faces and endings, and with D3 chose the arrangement, and but for a ferromagnet set the film's thinning and inner displacements and each slab's far face, which DFT holds as they are. r²SCAN+rVV10 in our DFT code (PAW, 480 eV, dipole correction) relaxed up to 6 Å on each side of the interface, and the same atoms of each slab alone, for up to three pairs of endings. The values are those of the pair with the highest work of separation less what its two cuts cost in the potential. Band edges are those of the unstrained bulk crystals in HSE06, plus any spin–orbit shift from r²SCAN in VASP, lined up by the atoms' potentials in each slab's middle, and followed to the interface along any field there.", "check_against_measurements": {"summary": "The barriers were compared with published measurements on 249 pairs, whatever face was measured and with a pair's two barriers related by its measured gap, and were 0.45 eV off for electrons and 0.53 for holes (root mean square), with the largest misses on wide gaps. Their differences between two substrates under one metal beat predicting none, though for electrons only narrowly without the gaps of over 5 eV, but those between two metals on one substrate didn't: they were 0.44 eV off against 0.38, though 70% of those measured at 0.2 eV or more had the right sign. The works were compared with those of 62 pairs, mostly from liquid drops on ceramics or glass and then raised by 28% (the median by which the solid metals' calculated surface energies exceed their liquids' measured surface tensions), and were 0.76 J/m² too high on average, most of all on nitrides, SiC and diamond, and their differences were worse than predicting none (1.04 against 0.54 J/m²). The dipole is unchecked. Where two metals' barriers were calculated to differ by 0.65 eV or more, the measured difference was typically a third of that, so a ranking of metals is the calculation's, and may not hold in real contacts. The 25 electron barriers that were calculated at 0.6 eV or less, with 1.5 eV or more for holes, were 0.5 eV too low on average. About a fifth of the library was added after this comparison: most of its magnets, ordered alloys and semimetals, every crystal of over 24 atoms, and those with Pr, Nd or a noble gas. Eleven electron barriers with those metals, seven of them Cr's, were then 0.77 eV off, or 0.43 without Cr on BN, which was 2.2 eV too low. Three more were stopped unfinished.", "properties": {"electron barrier": {"bar": "missed, with an error in a change of substrate of 0.63 eV, against a bar of 0.40 and 1.31 for predicting no change", "least_change_taken_as_resolved": "0.65 eV"}, "hole barrier": {"bar": "missed, with an error in a change of substrate of 0.80 eV, against a bar of 0.40 and 1.71 for predicting no change", "least_change_taken_as_resolved": "0.8 eV"}}, "failed": {"a barrier's change between two metals on one substrate": "an error of 0.44 eV, against a bar of 0.40 and 0.38 for predicting no change", "work of separation": "an error in a change of 1.04 J/m², against a bar of 0.45 and 0.54 for predicting no change"}}, "warnings": ["Nothing tests whether the two crystals would react, or whether this interface could be grown. Other faces, endings or oxygen contents can give very different values."], "caution": "Some of these results are doubtful; see the notes after them.", "substrate": {"formula": "Cu3PSe4", "space_group": "Pmn2_1", "lattice_lengths_A": [7.638, 6.639, 6.357], "face": "(110)", "cells_in_the_ending": 1, "outer_planes_before_relaxing": "CuSe, CuSe at 0.4 Å, CuSe at 1.2 Å, PSe at 1.7 Å", "hse06_gap_eV": 1.07, "spin_orbit_coupling_included": true, "bare_ionisation_energy_eV": 5.16, "bare_electron_affinity_eV": 4.09}, "film": {"formula": "Bi", "space_group": "R-3m", "lattice_lengths_A": [4.524, 4.524, 12.052], "face": "(01-12)", "cells_in_the_ending": 1, "outer_planes_before_relaxing": "Bi₂, Bi₂ at 3.4 Å", "bare_work_function_eV": 3.99}, "fit": "6 cells of Bi(01-12) on 2 of Cu₃PSe₄(110), with [20-2-1] along [001], in 128.7 Å² and 208 atoms; the film is strained by +3.7% and −4.6% in the plane and +0.6% along its normal", "values": {"electron_barrier_eV": 0.32, "hole_barrier_eV": 0.75, "work_of_separation_J_per_m2": 0.33, "shortest_distance_across_A": 2.81, "interface_dipole_eV": -0.43}, "standard_errors": {}, "definitions": {"electron_barrier_eV": "The substrate's conduction edge less the Fermi level.", "hole_barrier_eV": "The Fermi level less the substrate's valence edge.", "work_of_separation_J_per_m2": "The energy to part the interface into two relaxed slabs, with the film still strained.", "shortest_distance_across_A": "The shortest distance between an atom of the substrate and one of the film.", "interface_dipole_eV": "How far joining raises the film's levels against the substrate's, from where a common vacuum level puts them."}, "search": ["the learned potential PET-MAD, with D3's dispersion, relaxed 32 placings, and has a work of separation of 0.37 J/m² for this one", "Cu₃PSe₄ ends, before relaxing and in one cell of its face, in CuSe, CuSe at 0.4 Å, CuSe at 1.2 Å, PSe at 1.7 Å", "Bi ends, before relaxing and in one cell of its face, in Bi₂, Bi₂ at 3.4 Å"], "other_endings": [], "bonding": "shortest distance across 2.81 Å (Bi–Cu, the film's atom first); contacts within 1.17 times their covalent radii and 0.7 Å of both atoms' shortest: Bi–Cu 3.1 per nm² at 2.81–3.05 Å, Bi–Se 1.6 per nm² at 3.10 Å", "structure": {"cell_A": [[6.357, 0.0, 0.0], [0.0, 20.24, 0.0], [0.0, 0.0, 50.4]], "symbols": "Cu Se Se Cu Cu Se P Se Se P Se Cu Cu Se Se Cu Cu Se Se Cu Cu Se P Se Se P Se Cu Cu Se Se Cu Cu Se Se Cu Cu Se P Se Se P Se Cu Cu Se Se Cu Cu Se Se Cu Cu Se P Se Se P Se Cu Cu Se Se Cu Cu Se Se Cu Cu Se P Se Se P Se Cu Cu Se Se Cu Cu Se Se Cu Cu Se P Se Se P Se Cu Cu Se Se Cu Cu Se Se Cu Cu Se P Se Se P Se Cu Cu Se Se Cu Cu Se Se Cu Cu Se P Se Se P Se Cu Cu Se Se Cu Cu Se Se Cu Cu Se P Se Se P Se Cu Cu Se Se Cu Cu Se Se Cu Cu Se P Se Se P Se Cu Cu Se Se Cu Bi Bi Bi Bi Bi Bi Bi Bi Bi Bi Bi Bi Bi Bi Bi Bi Bi Bi Bi Bi Bi Bi Bi Bi Bi Bi Bi Bi Bi Bi Bi Bi Bi Bi Bi Bi Bi Bi Bi Bi Bi Bi Bi Bi Bi Bi Bi Bi", "substrate_atoms": 160, "positions_from_the_learned_potential_A": [[0.3, 2.48, 7.83], [2.45, 2.02, 6.99], [5.59, 4.55, 7.49], [3.43, 3.85, 8.05], [0.41, 8.81, 9.14], [2.48, 8.78, 8.11], [3.22, 0.7, 8.61], [5.5, 0.53, 8.39], [2.25, 5.24, 9.47], [6.35, 5.1, 9.51], [5.47, 7.13, 10.01], [3.09, 7.41, 9.9], [0.09, 1.41, 10.42], [2.48, 1.42, 10.66], [5.63, 3.62, 11.05], [3.23, 3.7, 11.03], [0.02, 8.0, 12.06], [2.4, 7.93, 12.08], [5.63, 0.13, 12.4], [3.27, 0.0, 12.42], [0.09, 4.43, 13.14], [2.46, 4.43, 13.27], [3.2, 6.55, 13.67], [5.47, 6.52, 13.7], [2.29, 0.85, 14.4], [0.02, 0.82, 14.44], [5.63, 2.94, 14.83], [3.27, 2.94, 14.97], [0.09, 7.36, 15.69], [2.46, 7.23, 15.71], [5.58, 9.56, 16.03], [3.18, 9.52, 16.07], [0.0, 3.61, 17.05], [2.4, 3.57, 17.09], [5.63, 5.9, 17.41], [3.27, 5.77, 17.43], [0.09, 0.07, 18.15], [2.46, 0.08, 18.29], [3.2, 2.19, 18.68], [5.47, 2.16, 18.71], [2.29, 6.61, 19.42], [0.02, 6.58, 19.45], [5.63, 8.7, 19.84], [3.27, 8.7, 19.98], [0.09, 3.01, 20.7], [2.46, 2.88, 20.72], [5.58, 5.2, 21.04], [3.18, 5.16, 21.08], [0.0, 9.38, 22.06], [2.4, 9.34, 22.1], [5.63, 1.54, 22.42], [3.27, 1.41, 22.44], [0.09, 5.84, 23.16], [2.46, 5.84, 23.3], [3.2, 7.96, 23.69], [5.47, 7.93, 23.73], [2.29, 2.26, 24.43], [0.02, 2.23, 24.46], [5.63, 4.34, 24.86], [3.27, 4.35, 24.99], [0.09, 8.77, 25.71], [2.46, 8.64, 25.73], [5.57, 0.83, 26.03], [3.19, 0.78, 26.05], [0.02, 5.02, 27.09], [2.42, 5.06, 27.1], [5.63, 7.32, 27.41], [3.25, 7.27, 27.58], [6.34, 1.42, 28.19], [2.37, 1.55, 28.17], [3.19, 3.6, 28.65], [5.46, 3.54, 28.74], [2.28, 8.09, 29.6], [6.35, 8.08, 29.41], [5.69, 10.14, 29.97], [3.45, 10.1, 29.45], [0.22, 4.65, 30.48], [2.46, 4.07, 30.75], [5.55, 6.69, 30.99], [3.23, 6.3, 30.76], [0.3, 12.6, 7.83], [2.45, 12.14, 6.99], [5.59, 14.67, 7.49], [3.43, 13.97, 8.05], [0.41, 18.93, 9.14], [2.48, 18.9, 8.11], [3.22, 10.82, 8.61], [5.5, 10.65, 8.39], [2.25, 15.36, 9.47], [6.35, 15.22, 9.51], [5.47, 17.25, 10.01], [3.09, 17.53, 9.9], [0.09, 11.53, 10.42], [2.48, 11.54, 10.66], [5.63, 13.74, 11.05], [3.23, 13.82, 11.03], [0.02, 18.12, 12.06], [2.4, 18.05, 12.08], [5.63, 10.25, 12.4], [3.27, 10.12, 12.42], [0.09, 14.55, 13.14], [2.46, 14.55, 13.27], [3.2, 16.67, 13.67], [5.47, 16.64, 13.7], [2.29, 10.97, 14.4], [0.02, 10.94, 14.44], [5.63, 13.06, 14.83], [3.27, 13.06, 14.97], [0.09, 17.48, 15.69], [2.46, 17.35, 15.71], [5.58, 19.68, 16.03], [3.18, 19.64, 16.07], [0.0, 13.73, 17.05], [2.4, 13.69, 17.09], [5.63, 16.02, 17.41], [3.27, 15.89, 17.43], [0.09, 10.19, 18.15], [2.46, 10.2, 18.29], [3.2, 12.31, 18.68], [5.47, 12.28, 18.71], [2.29, 16.73, 19.42], [0.02, 16.7, 19.45], [5.63, 18.82, 19.84], [3.27, 18.82, 19.98], [0.09, 13.13, 20.7], [2.46, 13.0, 20.72], [5.58, 15.32, 21.04], [3.18, 15.28, 21.08], [0.0, 19.5, 22.06], [2.4, 19.46, 22.1], [5.63, 11.66, 22.42], [3.27, 11.53, 22.44], [0.09, 15.96, 23.16], [2.46, 15.96, 23.3], [3.2, 18.08, 23.69], [5.47, 18.05, 23.73], [2.29, 12.38, 24.43], [0.02, 12.35, 24.46], [5.63, 14.46, 24.86], [3.27, 14.47, 24.99], [0.09, 18.89, 25.71], [2.46, 18.76, 25.73], [5.57, 10.95, 26.03], [3.2, 10.89, 26.04], [0.02, 15.14, 27.08], [2.42, 15.19, 27.1], [5.64, 17.44, 27.42], [3.26, 17.4, 27.6], [6.34, 11.57, 28.17], [2.36, 11.67, 28.16], [3.18, 13.73, 28.63], [5.45, 13.68, 28.74], [2.3, 18.2, 29.64], [0.02, 18.17, 29.43], [5.71, 20.23, 29.99], [3.48, 20.2, 29.42], [0.17, 14.73, 30.54], [2.44, 14.18, 30.72], [5.58, 16.8, 31.04], [3.27, 16.38, 30.74], [2.92, 11.13, 43.41], [2.88, 7.37, 43.26], [2.92, 7.67, 40.21], [2.87, 10.72, 40.31], [5.99, 7.29, 37.04], [2.89, 6.93, 36.67], [2.77, 7.18, 33.54], [2.77, 10.23, 33.35], [2.92, 4.38, 43.41], [2.88, 0.62, 43.26], [2.92, 0.92, 40.21], [2.87, 3.97, 40.31], [6.2, 0.53, 36.81], [2.99, 0.14, 36.55], [3.03, 0.47, 33.49], [3.0, 3.48, 33.88], [6.09, 7.75, 43.41], [6.05, 4.0, 43.26], [6.1, 4.3, 40.21], [6.05, 7.34, 40.31], [2.92, 3.89, 36.92], [6.17, 3.55, 36.63], [6.08, 3.9, 33.52], [6.08, 6.92, 34.01], [2.92, 17.87, 43.41], [2.88, 14.12, 43.26], [2.92, 14.42, 40.21], [2.87, 17.46, 40.31], [6.02, 13.89, 36.51], [2.76, 13.52, 36.91], [2.84, 13.9, 33.9], [2.84, 16.93, 33.65], [6.09, 1.01, 43.41], [6.05, 17.49, 43.26], [6.1, 17.79, 40.21], [6.05, 0.6, 40.31], [2.94, 17.34, 36.74], [6.03, 16.88, 37.03], [6.13, 17.37, 34.03], [6.17, 0.15, 33.78], [6.09, 14.5, 43.41], [6.05, 10.74, 43.26], [6.1, 11.04, 40.21], [6.05, 14.09, 40.31], [2.76, 10.5, 36.45], [5.96, 10.32, 36.76], [5.93, 10.53, 33.68], [5.92, 13.58, 33.39]], "relaxed_positions_A": [[0.3, 2.48, 7.83], [2.45, 2.02, 6.99], [5.59, 4.55, 7.49], [3.43, 3.85, 8.05], [0.41, 8.81, 9.14], [2.48, 8.78, 8.11], [3.22, 0.7, 8.61], [5.5, 0.53, 8.39], [2.25, 5.24, 9.47], [6.35, 5.1, 9.51], [5.47, 7.13, 10.01], [3.09, 7.41, 9.9], [0.09, 1.41, 10.42], [2.48, 1.42, 10.66], [5.63, 3.62, 11.05], [3.23, 3.7, 11.03], [0.02, 8.0, 12.06], [2.4, 7.93, 12.08], [5.63, 0.13, 12.4], [3.27, 0.0, 12.42], [0.09, 4.43, 13.14], [2.46, 4.43, 13.27], [3.2, 6.55, 13.67], [5.47, 6.52, 13.7], [2.29, 0.85, 14.4], [0.02, 0.82, 14.44], [5.63, 2.94, 14.83], [3.27, 2.94, 14.97], [0.09, 7.36, 15.69], [2.46, 7.23, 15.71], [5.58, 9.56, 16.03], [3.18, 9.52, 16.07], [0.0, 3.61, 17.05], [2.4, 3.57, 17.09], [5.63, 5.9, 17.41], [3.27, 5.77, 17.43], [0.09, 0.07, 18.15], [2.46, 0.08, 18.29], [3.2, 2.19, 18.68], [5.47, 2.16, 18.71], [2.29, 6.61, 19.42], [0.02, 6.58, 19.45], [5.63, 8.7, 19.84], [3.27, 8.7, 19.98], [0.09, 3.01, 20.7], [2.46, 2.88, 20.72], [5.58, 5.2, 21.04], [3.18, 5.16, 21.08], [0.0, 9.38, 22.06], [2.4, 9.34, 22.1], [5.63, 1.54, 22.42], [3.27, 1.41, 22.44], [0.09, 5.84, 23.16], [2.46, 5.84, 23.3], [3.2, 7.96, 23.69], [5.47, 7.93, 23.73], [2.29, 2.26, 24.43], [0.02, 2.23, 24.46], [5.63, 4.34, 24.86], [3.27, 4.35, 24.99], [0.09, 8.77, 25.71], [2.46, 8.64, 25.73], [5.57, 0.83, 26.04], [3.19, 0.78, 26.06], [0.03, 4.99, 27.08], [2.42, 5.06, 27.09], [5.63, 7.29, 27.38], [3.26, 7.27, 27.56], [6.33, 1.43, 28.21], [2.36, 1.54, 28.17], [3.19, 3.62, 28.65], [5.47, 3.57, 28.76], [2.29, 8.03, 29.6], [6.34, 8.05, 29.4], [5.69, 10.13, 29.93], [3.44, 10.04, 29.45], [0.21, 4.61, 30.59], [2.46, 4.05, 30.77], [5.54, 6.69, 31.01], [3.19, 6.29, 30.91], [0.3, 12.6, 7.83], [2.45, 12.14, 6.99], [5.59, 14.67, 7.49], [3.43, 13.97, 8.05], [0.41, 18.93, 9.14], [2.48, 18.9, 8.11], [3.22, 10.82, 8.61], [5.5, 10.65, 8.39], [2.25, 15.36, 9.47], [6.35, 15.22, 9.51], [5.47, 17.25, 10.01], [3.09, 17.53, 9.9], [0.09, 11.53, 10.42], [2.48, 11.54, 10.66], [5.63, 13.74, 11.05], [3.23, 13.82, 11.03], [0.02, 18.12, 12.06], [2.4, 18.05, 12.08], [5.63, 10.25, 12.4], [3.27, 10.12, 12.42], [0.09, 14.55, 13.14], [2.46, 14.55, 13.27], [3.2, 16.67, 13.67], [5.47, 16.64, 13.7], [2.29, 10.97, 14.4], [0.02, 10.94, 14.44], [5.63, 13.06, 14.83], [3.27, 13.06, 14.97], [0.09, 17.48, 15.69], [2.46, 17.35, 15.71], [5.58, 19.68, 16.03], [3.18, 19.64, 16.07], [0.0, 13.73, 17.05], [2.4, 13.69, 17.09], [5.63, 16.02, 17.41], [3.27, 15.89, 17.43], [0.09, 10.19, 18.15], [2.46, 10.2, 18.29], [3.2, 12.31, 18.68], [5.47, 12.28, 18.71], [2.29, 16.73, 19.42], [0.02, 16.7, 19.45], [5.63, 18.82, 19.84], [3.27, 18.82, 19.98], [0.09, 13.13, 20.7], [2.46, 13.0, 20.72], [5.58, 15.32, 21.04], [3.18, 15.28, 21.08], [0.0, 19.5, 22.06], [2.4, 19.46, 22.1], [5.63, 11.66, 22.42], [3.27, 11.53, 22.44], [0.09, 15.96, 23.16], [2.46, 15.96, 23.3], [3.2, 18.08, 23.69], [5.47, 18.05, 23.73], [2.29, 12.38, 24.43], [0.02, 12.35, 24.46], [5.63, 14.46, 24.86], [3.27, 14.47, 24.99], [0.09, 18.89, 25.71], [2.46, 18.76, 25.73], [5.57, 10.95, 26.04], [3.2, 10.9, 26.04], [0.03, 15.11, 27.08], [2.42, 15.19, 27.1], [5.63, 17.41, 27.37], [3.26, 17.4, 27.6], [6.34, 11.6, 28.18], [2.37, 11.63, 28.16], [3.17, 13.71, 28.64], [5.45, 13.71, 28.77], [2.29, 18.16, 29.65], [-0.01, 18.12, 29.41], [5.69, 20.2, 29.96], [3.47, 20.14, 29.34], [0.14, 14.64, 30.69], [2.43, 14.16, 30.74], [5.56, 16.78, 31.03], [3.24, 16.38, 30.84], [2.97, 10.81, 43.43], [2.93, 7.05, 43.27], [2.98, 7.35, 40.22], [2.93, 10.4, 40.32], [5.95, 7.29, 37.08], [2.9, 6.94, 36.69], [2.79, 7.23, 33.52], [2.76, 10.27, 33.24], [2.97, 4.06, 43.43], [2.93, 0.31, 43.27], [2.98, 0.61, 40.22], [2.93, 3.65, 40.32], [6.24, 0.56, 36.86], [3.05, 0.17, 36.71], [3.08, 0.52, 33.6], [3.08, 3.51, 33.9], [6.15, 7.44, 43.43], [6.11, 3.68, 43.27], [6.16, 3.98, 40.22], [6.11, 7.03, 40.32], [2.96, 3.92, 36.96], [6.2, 3.57, 36.72], [6.17, 3.97, 33.54], [6.12, 6.94, 34.05], [2.97, 17.56, 43.43], [2.93, 13.8, 43.27], [2.98, 14.1, 40.22], [2.93, 17.15, 40.32], [6.0, 13.96, 36.72], [2.76, 13.5, 36.9], [2.87, 13.98, 33.91], [2.92, 16.96, 33.69], [6.15, 0.69, 43.43], [6.11, 17.17, 43.27], [6.16, 17.47, 40.22], [6.11, 0.28, 40.32], [2.99, 17.4, 36.87], [6.1, 16.94, 37.01], [6.2, 17.42, 34.0], [6.24, 0.16, 33.77], [6.15, 14.18, 43.43], [6.11, 10.43, 43.27], [6.16, 10.73, 40.22], [6.11, 13.77, 40.32], [2.7, 10.52, 36.35], [5.94, 10.31, 36.72], [5.9, 10.59, 33.63], [5.96, 13.63, 33.46]], "largest_force_eV_per_A": 0.069}, "notes_on_the_results": {"known_limit": "So thin a slab of Bi(01-12) tends to pair its four planes into two bilayers, and then lacks the bulk's interior. Against measurements of liquid metals on crystals with a gap, this method's works of separation did worse than predicting no change. They are those of ideal, clean faces, and can be many times the measured ones, above all on diamond, SiC and nitrides."}, "run_times": ["structure search with the learned potential PET-MAD and D3 (208 atoms): 439 s on 16 vCPUs (AMD EPYC).", "r²SCAN+rVV10 potentials and edges of a bulk crystal in our DFT code (16 atoms): 9 s on 16 vCPUs (AMD EPYC).", "HSE06 band edges of a bulk crystal in our DFT code (16 atoms): 11 s on 16 vCPUs (AMD EPYC).", "r²SCAN+rVV10 relaxation of a slab in our DFT code (208 atoms): 1,860 s on 60 vCPUs (Intel Xeon).", "r²SCAN+rVV10 single point of a slab in our DFT code (208 atoms): 402 s on 60 vCPUs (AMD EPYC).", "r²SCAN+rVV10 relaxation of a slab in our DFT code, 2 runs (48 to 160 atoms): 208 to 466 s each on 16 vCPUs (AMD EPYC, Intel Xeon).", "r²SCAN+rVV10 single point of a slab in our DFT code, 2 runs (48 to 160 atoms): 43 to 507 s each on 16 vCPUs (AMD EPYC)."]}